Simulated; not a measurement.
{"formula": "Y2S3", "space_group": "P2_1/m", "property": "elastic stiffness", "method": {"name": "r²SCAN, from the stresses under strains of about 1% with the atoms relaxed, at 0 K", "program": "dft", "known_error": "In our tests of r²SCAN on semiconductors and insulators without moments, the bulk modulus was typically 6% from the measured one (167 crystals), and the shear modulus 4%, mostly too high (57)."}, "notes": ["The constants are the independent ones, in Voigt's notation, with x along a and y in the plane of a and b.", "The first three moduli are a polycrystal's, as Hill's means of Reuss's and Voigt's bounds, and they give the sound speeds and the Debye temperature. The hydrostatic bulk modulus is a single crystal's, in the limit of zero pressure. The minimum conductivity is Cahill's estimate of what vibrations alone would carry in the same solid fully disordered, at high temperature, and isn't the crystal's.", "An elastically stable crystal can still have unstable vibrations.", "The remaining notes are on the crystal's structure and ground state.", "A crystal with this formula and space group has been made, but this one began from another, predicted structure, and needn't have the same arrangement of atoms.", "The gap in r²SCAN is typically 20 to 30% too narrow, by our tests."], "caution": "The crystal's structure or ground state is in some doubt; see the notes after the results.", "values": {"bulk_modulus_GPa": 75.6, "shear_modulus_GPa": 33.0, "young_modulus_GPa": 86.4, "poisson_ratio": 0.31, "elastically_stable": true, "elastic_constants_GPa": {"C11": 129, "C12": 36.4, "C13": 59.2, "C22": 132, "C23": 47.1, "C33": 138, "C44": 32.9, "C55": 37.4, "C66": 18.6, "C15": -0.4, "C25": -1.2, "C35": -7.3, "C46": 2.5}, "density_g_per_cm3": 3.91, "hydrostatic_bulk_modulus_GPa": 75.3, "bulk_modulus_bounds_GPa": [75.3, 76.0], "shear_modulus_bounds_GPa": [31.1, 34.9], "universal_anisotropy_index": 0.61, "bulk_over_shear_modulus": 2.29, "young_moduli_along_x_y_z_GPa": [101, 114, 102], "linear_compressibilities_along_x_y_z_per_TPa": [4.72, 5.0, 3.56], "longitudinal_sound_speed_km_per_s": 5.53, "transverse_sound_speed_km_per_s": 2.9, "mean_sound_speed_km_per_s": 3.25, "debye_temperature_K": 339, "minimum_lattice_thermal_conductivity_W_per_m_K": 0.77}, "measured": ["Measured on Y2S3 (monoclinic, P21/m): density 3.91 g/cm³.", "Measured on Y2S3 (δ, P21/m): density 3.87 g/cm³."], "structure": {"cell": {"a": 11.019, "b": 3.946, "c": 11.288, "beta": 108.66}, "sites": [["Y", "2e", 0.0441, 0.25, 0.1899], ["Y", "2e", 0.1612, 0.25, 0.5838], ["Y", "2e", 0.4327, 0.25, 0.3315], ["Y", "2e", 0.6826, 0.25, 0.0036], ["S", "2e", 0.1106, 0.25, 0.9622], ["S", "2e", 0.3984, 0.25, 0.5634], ["S", "2e", 0.477, 0.25, 0.1128], ["S", "2e", 0.7452, 0.25, 0.7768], ["S", "2e", 0.8094, 0.25, 0.2509], ["S", "2e", 0.9185, 0.25, 0.5982]], "relaxed_in": "r²SCAN", "starting_structure": "a guess, made by putting other elements into another crystal's structure, and relaxing or resizing it with learned potentials"}, "ground_state": {"method": "r²SCAN", "program": "dft", "energy_above_hull_meV_per_atom": 16, "magnetic_order": "none"}, "notes_on_the_results": {"notes": ["The remaining notes are on the crystal's structure and ground state.", "The crystal lies 16 meV per atom above another structure of this formula, one built by analogy with a form of Tm₂S₃, in space group Ia-3."]}, "run_times": {"this_property": ["r²SCAN relaxation in a fixed cell for the elastic constants, 9 runs (20 atoms, 48 k-points): from 14 s (3 steps) to 58 s (4 steps) on 16 vCPUs (Intel Xeon), summing to 4.1 min."]}}